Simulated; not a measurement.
{"material": "Ca2MgPd2", "structure_type": "space group Immm", "space_group": "Immm (71)", "method": "Plane-wave PAW DFT, on a perfect, fully ordered crystal. r²SCAN, PBEsol and RPBE each relaxed it at 0 K within its space group, and searched its primitive cell for a lower electronic or magnetic state. Each keeps its own lattice. The main method is r²SCAN, whose lattice and moments any further method takes, with no such search. Spin–orbit coupling is left out unless it's named. The values are thermal means at 295 K over the interpolated bands' Fermi surface, of both spins. ρλ is the resistivity times the mean free path if every state has the same path, and at equal specularity and reflection a lower one usually means that walls and grain boundaries cost less. Its mean is that of the mean conductivity. The ballistic conductance is per area of the named plane. Sheets are counted in the double-zone scheme where the space group sticks bands together. These values have no lab check of their own.", "conventional_cell_by_method": {"r²SCAN": {"a_A": 4.3127, "b_A": 5.9054, "c_A": 8.886}, "PBEsol": {"a_A": 4.3084, "b_A": 5.8289, "c_A": 8.7774}, "RPBE": {"a_A": 4.3957, "b_A": 6.0339, "c_A": 9.078}}, "primitive_cell_in_r²SCAN": {"vectors_A": [[-2.1563, 2.9527, 4.443], [2.1563, -2.9527, 4.443], [2.1563, 2.9527, -4.443]], "fractional_sites": [["Ca", 0.3005, 0.3005, 0.0], ["Ca", 0.6995, 0.6995, 0.0], ["Mg", 0.0, 0.5, 0.5], ["Pd", 0.2649, 0.0, 0.2649], ["Pd", 0.7351, 0.0, 0.7351]]}, "by_method": {"r²SCAN": {"rho_lambda_1e-16_ohm_m2": {"along a": 12.7, "along b": 13.8, "along c": 17.4, "mean": 14.4}, "ballistic_conductance_1e15_S_m2": {"(001)": 0.425, "(100)": 0.533, "(010)": 0.526, "(110)": 0.551, "(101)": 0.547, "(011)": 0.517, "(111)": 0.551, "mean over all planes": 0.522}, "area_of_both_spins_per_A2": 21.3, "mean_speed_1e5_m_s": 7.72, "states_per_eV_and_atom": 0.413}, "PBEsol": {"rho_lambda_1e-16_ohm_m2": {"along a": 12.7, "along b": 13.6, "along c": 17.3, "mean": 14.3}, "ballistic_conductance_1e15_S_m2": {"(001)": 0.426, "(100)": 0.538, "(010)": 0.529, "(110)": 0.553, "(101)": 0.548, "(011)": 0.523, "(111)": 0.555, "mean over all planes": 0.525}, "area_of_both_spins_per_A2": 21.4, "mean_speed_1e5_m_s": 7.25, "states_per_eV_and_atom": 0.434}, "RPBE": {"rho_lambda_1e-16_ohm_m2": {"along a": 13.4, "along b": 14.3, "along c": 17.8, "mean": 14.9}, "ballistic_conductance_1e15_S_m2": {"(001)": 0.414, "(100)": 0.51, "(010)": 0.505, "(110)": 0.526, "(101)": 0.524, "(011)": 0.499, "(111)": 0.528, "mean over all planes": 0.502}, "area_of_both_spins_per_A2": 20.5, "mean_speed_1e5_m_s": 7.34, "states_per_eV_and_atom": 0.444}, "r²SCAN with spin–orbit coupling": {"rho_lambda_1e-16_ohm_m2": {"along a": 12.7, "along b": 13.7, "along c": 17.3, "mean": 14.4}, "ballistic_conductance_1e15_S_m2": {"(001)": 0.427, "(100)": 0.531, "(010)": 0.527, "(110)": 0.551, "(101)": 0.545, "(011)": 0.518, "(111)": 0.552, "mean over all planes": 0.523}, "area_of_both_spins_per_A2": 21.3, "mean_speed_1e5_m_s": 7.66, "states_per_eV_and_atom": 0.416}, "LAK": {"rho_lambda_1e-16_ohm_m2": {"along a": 12.3, "along b": 14.2, "along c": 16.8, "mean": 14.2}, "ballistic_conductance_1e15_S_m2": {"(001)": 0.438, "(100)": 0.546, "(010)": 0.519, "(110)": 0.554, "(101)": 0.561, "(011)": 0.514, "(111)": 0.556, "mean over all planes": 0.527}, "area_of_both_spins_per_A2": 21.5, "mean_speed_1e5_m_s": 7.85, "states_per_eV_and_atom": 0.406}, "TASK": {"rho_lambda_1e-16_ohm_m2": {"along a": 12.7, "along b": 13.2, "along c": 17.6, "mean": 14.2}, "ballistic_conductance_1e15_S_m2": {"(001)": 0.424, "(100)": 0.533, "(010)": 0.548, "(110)": 0.562, "(101)": 0.549, "(011)": 0.529, "(111)": 0.559, "mean over all planes": 0.529}, "area_of_both_spins_per_A2": 21.5, "mean_speed_1e5_m_s": 8.39, "states_per_eV_and_atom": 0.383}, "HSE06": {"rho_lambda_1e-16_ohm_m2": {"along a": 12.6, "along b": 14.3, "along c": 16.5, "mean": 14.3}, "ballistic_conductance_1e15_S_m2": {"(001)": 0.444, "(100)": 0.539, "(010)": 0.515, "(110)": 0.549, "(101)": 0.555, "(011)": 0.513, "(111)": 0.552, "mean over all planes": 0.525}, "area_of_both_spins_per_A2": 21.4, "mean_speed_1e5_m_s": 9.02, "states_per_eV_and_atom": 0.352}}, "mean_rho_lambda": {"range_across_methods_as_percent_of_their_mean": 5.2, "over_copper's_in_the_same_functional": {"r²SCAN": 2.19, "PBEsol": 2.19, "RPBE": 2.16, "r²SCAN with spin–orbit coupling": 2.18, "LAK": 2.16, "TASK": 2.16, "HSE06": 2.17}}, "sheets_in_r²SCAN_at_0_K_with_at_least_1_percent_of_the_area": [{"copies": 1, "form": "open", "percent_of_the_area": 51.0, "mean_speed_1e5_m_s": 8.11}, {"copies": 1, "form": "open", "percent_of_the_area": 45.0, "mean_speed_1e5_m_s": 7.16}, {"copies": 1, "form": "closed, around holes", "percent_of_the_area": 4.0, "mean_speed_1e5_m_s": 7.95}], "percent_of_the_projected_states_within_0.1_eV_of_the_Fermi_level_in_r²SCAN": {"Ca s": 32, "Ca p": 5, "Ca d": 13, "Mg s": 9, "Mg p": 6, "Pd s": 14, "Pd p": 9, "Pd d": 12}, "run_times": ["r²SCAN relaxation of the crystal, with a search for lower electronic states, in the DFT code (5 atoms): 639 s on 32 vCPUs (Intel Xeon).", "PBEsol relaxation of the crystal, with a search for lower electronic states, in the DFT code (5 atoms): 456 s on 32 vCPUs (Intel Xeon).", "RPBE relaxation of the crystal, with a search for lower electronic states, in the DFT code (5 atoms): 270 s on 32 vCPUs (AMD EPYC).", "r²SCAN Fermi surface, in the DFT code (5 atoms): 33 s on 16 vCPUs (AMD EPYC).", "PBEsol Fermi surface, in the DFT code (5 atoms): 31 s on 16 vCPUs (AMD EPYC 9755).", "RPBE Fermi surface, in the DFT code (5 atoms): 16 s on 16 vCPUs (AMD EPYC).", "r²SCAN with spin–orbit coupling Fermi surface, in the DFT code (5 atoms): 312 s on 16 vCPUs (Intel Xeon).", "LAK Fermi surface, in the DFT code (5 atoms): 71 s on 16 vCPUs (Intel Xeon).", "TASK Fermi surface, in the DFT code (5 atoms): 110 s on 16 vCPUs (Intel Xeon).", "HSE06 Fermi surface, in the DFT code (5 atoms): 139 s on 16 vCPUs (Intel Xeon 6975P-C)."]}